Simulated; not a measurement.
{"film": "amorphous Ga–Sn–Zn oxide (Ga:Sn:Zn = 1:2:4)", "defect": "one H in an oxygen vacancy", "series": "Single H atoms in oxygen vacancies in amorphous Ga–Sn–Zn oxide (Ga:Sn:Zn = 1:2:4), from site to site", "method": "Plane-wave PAW DFT in our DFT code, at the one k-point (¼, ¼, ¼) and at the film's own fixed lattice. r²SCAN found the structures, with the middle of a smooth cutoff at 330 eV in the searches and then at 540 eV. HSE06, DD-PBE0 and HISS are single points at those structures, at 510 eV. DD-PBE0 has 1/ε∞ = 0.275 of exact exchange, by the film's calculated ε∞, and HISS is a double range-separated hybrid. An even number of electrons was relaxed without spin, and then tested for a lower magnetic state in r²SCAN, but in the hybrids only at saddles with a narrow gap. \"HSE06, relaxed\" is no single point, but has each structure converged again in HSE06. At each charge DFT relaxed starting structures about the site, and for a full shell that stayed there a learned potential proposed more. The lowest form at the site was taken, which needn't be the lowest in the cell. Where hops were searched, it then settled, step by step, into any lower minimum that it reaches with its electrons kept, either over less than 0.2 eV or, if that minimum is no hop away, by a way no higher than its lowest hop. Values are for the settled form unless they say otherwise. Only forms with the H on metal were searched, and a hydroxyl beside trapped electrons may lie lower, as one did by 1.1 eV in r²SCAN in a cell of amorphous SnO₂. Further electrons count as the defect's if a metal within 4.2 Å of the H has a good share of them, so their trap may be a new bond beside it. Some starts at −1 moved metals, an O or the H by 1 to 3 Å to make room for one, and how fast such a form arises is unknown. The learned potential followed up only the first round of those starts, and only where that gave a new or lower form. A hop moves an O or H by over 1.5 Å to another site, or changes what an H is bonded to. It keeps any trapped electrons at every minimum and saddle on its way, and in r²SCAN has a barrier back of at least 0.15 eV. Its barrier is r²SCAN's highest saddle over the start, with no zero-point energy or correction for images. Where it has several, those within 0.1 eV of that one were tested too, and some lower ones, as where its prefactor is large. Its rate adds the waiting time over any of them that lengthens the wait by a quarter or more in some method. An untested one may still be the slowest. A rate is along that one way, and counts no time in any minimum but the start. A hop's end may fall further. A single hop may be undone, so these aren't the activation energies of diffusion. Climbing-image nudged elastic bands (NEBs) ran towards the likeliest neighbouring minima. A saddle was sought at each hump, and any that converged was relaxed down both sides, until saddles, or NEBs with no hump, joined the two ends, or a few rounds had run. The lowest hops found are given, with each sort of end in turn. Rates are from harmonic transition-state theory with quantum modes and no thermal expansion, times Skodje and Truhlar's tunnelling factor for a parabolic barrier. A prefactor is one saddle's rate divided by exp(−barrier/kT), so it includes the zero-point energy, which the barrier leaves out. Every method's rate has r²SCAN's prefactor, in which any other mode within 15 cm⁻¹ of zero counts as 15. The modes are the whole cell's, at the lower cutoff. Structures and charges are r²SCAN's. A metal counts as bonded to O and to H within 2.35 and 2.2 Å for Ga, 2.6 and 2.35 Å for Sn and 2.5 and 2.25 Å for Zn. A bond to O is broken or made if it passes that by 0.15 Å on both sides. Coordinates are in Å from the O, the vacant site, the H or the middle of two H.", "film's_making": "The film is modelled by 6 cubic and periodic cells of 165 atoms, with no surface and no hydrogen of their own. They're fully oxidised (Ga at +3, Sn at +4, Zn at +2), so no cation dopes them, and they have no carriers. A learned potential cooled each from a melt, at 30 K/ps from 1,900 to 700 K, at no pressure. Its cations began mixed at random, and cells so small can't show whether they would separate. r²SCAN relaxed the cells to zero pressure, though a cube keeps a shear stress, mostly of 1 to 2 GPa, and aged them: it put a vacancy (neutral, and +2) or a proton at each O, or a hydride beside each metal atom, relaxed, undid that and relaxed again, and kept forms that were over 0.04 eV lower with no O–O or metal–metal bond. A wider search can still find lower ones. A sputtered or ALD film isn't made so, and its structure may differ.", "known_errors": "A random sample of defects was repeated, across some tens of amorphous oxides of In or Sn with various other cations. At the same structures, 55 r²SCAN barriers differed in VASP by 0.04 eV (root mean square; 5% of their mean). Against the RPA at the same structures, 227 barriers differed by 14% of their mean in r²SCAN, 8% in HSE06, 7% in DD-PBE0 and 18% in HISS (root mean squares). On average r²SCAN's were 7% lower, and HISS's 7% higher. The following tests are of the same methods in amorphous In–Ga–Zn oxides, and not in this film. At 34 sites r²SCAN's search was repeated with twice the effort and another seed. Of their 50 lowest barriers, 37 stayed within 0.05 eV. The rest moved by a median of 24%, and three several-fold, mostly as the defect began in another form. At the full cutoff and with opposite finite differences, 12 hops' r²SCAN prefactors moved by 0.08 of a decade (root mean square; 20%), but the harmonic approximation itself wasn't tested. Converged again in cells eight times as large, in r²SCAN at the lower cutoff, 61 barriers moved by 0.10 eV (root mean square; 12% of their mean), and most where the defect rearranges the film widely. Nine more had saddles whose filled level lay over r²SCAN's conduction edge or within 0.3 eV of it, and at least four of those ionised. Even with their electrons kept at the defect, the nine fell by 25% on average (17% in HSE06 at those structures), and two by over 75%.", "lab_check": "Nothing that this method gives for defects in this film has been checked against measurements. Against six measured amorphous oxides with Sn or Mg, HSE06's gaps were on average 31% too narrow, and HISS's and DD-PBE0's 12 and 15% off (root mean squares). What follows is of the same method in oxides of In, Ga and Zn alone. We found no measured barrier or rate that is known to be this defect's, so these values are unchecked. Models of films' anneals and transistors' drift that were built on like calculations have missed their tests against measurements.", "cell": {"atoms": "Ga10 Sn20 Zn40 O95", "side_Å": 12.68, "film's_density_g/cm³": 5.86}, "site": "cell 6, site 151 (GaSnZn), an O that was chosen at random, apart from its cell's others", "charges": [{"charge": "+1", "start": {"vacant_O_site_in_the_perfect_film": {"its_metals_(and_how_many_O_each_has)": "Ga at 1.83 Å (5 O), Zn at 1.92 Å (4 O), Sn at 2.09 Å (5 O)", "Bader_charge_e": -1.28, "electron's_potential_energy_over_the_mean_at_O_eV": -0.15}, "hydrogen_is": "H on metal", "hydrogen": [{"nearest_O_Å": 2.38, "its_metals": "Sn at 1.83 Å (4 O), Zn at 1.92 Å (4 O)", "Bader_charge_e": -0.42}]}, "search": "104 relaxations at neighbouring places, 35 NEBs and 47 saddles", "ionising": "It can give electrons to the conduction band, as it becomes a hydroxyl. In r²SCAN the lowest such way found has its top 1.65 eV over the start. That is only an upper bound, and has no rate, since the band lies well over its true edge at this k-point.", "hops": [{"hop": "H moves among the metals", "saddles_on_the_way": 1, "H_moves_Å": [1.66], "film's_change": {"furthest_move": "Ga by 0.87 Å", "move_over_0.5_Å": "1 Ga and 2 O", "bonds_broken": "2 Ga–O and 2 Zn–O", "bonds_made": "1 Sn–O"}, "saddle": {"its_unstable_mode_moves_most": "H", "hydrogen": [{"nearest_O_Å": 2.526, "its_metals": "Zn at 1.64 Å (3 O)", "Bader_charge_e": -0.43}], "atoms_within_3.5_Å_of_the_moving_H_xyz": "H 0.00 0.00 0.00; Zn -0.41 -1.37 -0.79; Zn 0.48 2.01 0.93; O 1.45 1.87 -0.88; O -1.73 -1.25 1.63; O 1.24 -1.36 -2.06; O -2.20 -0.50 -1.61; Ga -0.58 -0.41 2.72; Sn -1.53 1.30 -2.09; O -1.54 2.43 -0.48; Zn 1.59 0.54 -2.44; O -0.44 1.43 2.60; O 1.13 -1.18 2.86; O -0.75 -3.23 -0.09; O 3.33 -0.48 0.55; Zn -3.38 -0.85 -0.06", "imaginary_wavenumber_cm⁻¹": 109}, "end": {"hydrogen_is": "H on metal", "hydrogen": [{"nearest_O_Å": 2.67, "its_metals": "Ga at 1.59 Å (3 O)", "Bader_charge_e": -0.43}]}, "end_over_the_start_eV": {"r²SCAN": 0.01, "HSE06": 0.09, "DD-PBE0": 0.09, "HISS": -0.04, "HSE06, relaxed": 0.08}, "barrier_eV": {"r²SCAN": 0.53, "HSE06": 0.6, "DD-PBE0": 0.61, "HISS": 0.65, "HSE06, relaxed": 0.6}, "barrier's_range_across_methods": {"eV": 0.12, "percent_of_their_mean": 20}, "zero-point_change_eV": -0.06, "rates": {"100 °C": {"prefactor_THz": 96.0, "log10_of_the_rate_per_second": {"r²SCAN": 6.8, "HSE06": 5.8, "DD-PBE0": 5.7, "HISS": 5.2, "HSE06, relaxed": 5.8}, "range_in_decades": 1.7, "H's_rate_over_D's": 1.3}, "250 °C": {"prefactor_THz": 76.0, "log10_of_the_rate_per_second": {"r²SCAN": 8.8, "HSE06": 8.1, "DD-PBE0": 8.0, "HISS": 7.6, "HSE06, relaxed": 8.1}, "range_in_decades": 1.2, "H's_rate_over_D's": 1.2}, "400 °C": {"prefactor_THz": 69.0, "log10_of_the_rate_per_second": {"r²SCAN": 9.9, "HSE06": 9.3, "DD-PBE0": 9.2, "HISS": 9.0, "HSE06, relaxed": 9.3}, "range_in_decades": 0.9, "H's_rate_over_D's": 1.1}}}, {"hop": "from H on metal to a hydroxyl", "saddles_on_the_way": 1, "H_moves_Å": [1.78], "film's_change": {"furthest_move": "Zn by 1.61 Å", "move_over_0.5_Å": "1 Zn", "bonds_broken": "1 Zn–O", "bonds_made": "1 Zn–O"}, "saddle": {"its_unstable_mode_moves_most": "H", "hydrogen": [{"nearest_O_Å": 1.368, "next_O_Å": 2.65, "between_those_O_Å": 3.32, "nearest_O's_metals": "Zn at 1.94 Å (4 O), Zn at 2.05 Å (5 O), Zn at 2.07 Å (5 O)", "its_metals": "Zn at 1.93 Å (3 O), Zn at 2.07 Å (5 O), Sn at 2.11 Å (4 O)", "Bader_charge_e": 0.0}], "atoms_within_3.5_Å_of_the_moving_H_xyz": "H 0.00 0.00 0.00; O 1.08 -0.77 -0.35; Zn -1.29 -1.38 0.42; Zn 1.50 1.21 -0.77; Sn -1.45 1.52 -0.19; O -0.11 2.01 -1.73; O -2.73 -0.12 0.26; O 1.31 2.35 0.97; Zn 0.80 -2.31 -1.49; O -1.21 -2.55 -1.20; Zn 2.86 -0.92 0.65; Zn -0.25 0.83 -3.28; O -0.98 -2.86 1.65; O -1.94 -0.06 -2.88", "imaginary_wavenumber_cm⁻¹": 1280}, "end": {"hydrogen_is": "a hydroxyl", "hydrogen": [{"nearest_O_Å": 0.972, "next_O_Å": 2.91, "between_those_O_Å": 3.13, "nearest_O's_metals": "Zn at 1.96 Å (4 O), Zn at 2.09 Å (5 O), Zn at 2.10 Å (5 O)", "Bader_charge_e": 0.56}], "trapped_electrons": {"of_the_highest_filled_level": "Sn with 4 O has 27% (and gains 0.92 e)"}}, "end_over_the_start_eV": {"r²SCAN": 0.31, "HSE06": 0.28, "DD-PBE0": 0.31, "HISS": 0.43, "HSE06, relaxed": 0.26}, "barrier_eV": {"r²SCAN": 1.01, "HSE06": 1.05, "DD-PBE0": 1.08, "HISS": 1.21, "HSE06, relaxed": 1.05}, "barrier's_range_across_methods": {"eV": 0.2, "percent_of_their_mean": 19}, "zero-point_change_eV": -0.06, "rates": {"100 °C": {"prefactor_THz": 350.0, "log10_of_the_rate_per_second": {"r²SCAN": 0.9, "HSE06": 0.3, "DD-PBE0": -0.1, "HISS": -1.9, "HSE06, relaxed": 0.4}, "range_in_decades": 2.8, "H's_rate_over_D's": 4.2}, "250 °C": {"prefactor_THz": 120.0, "log10_of_the_rate_per_second": {"r²SCAN": 4.3, "HSE06": 3.9, "DD-PBE0": 3.6, "HISS": 2.4, "HSE06, relaxed": 3.9}, "range_in_decades": 2.0, "H's_rate_over_D's": 2.3}, "400 °C": {"prefactor_THz": 78.0, "log10_of_the_rate_per_second": {"r²SCAN": 6.3, "HSE06": 6.0, "DD-PBE0": 5.8, "HISS": 4.8, "HSE06, relaxed": 6.0}, "range_in_decades": 1.5, "H's_rate_over_D's": 1.9}}}, {"hop": "H moves among the metals", "saddles_on_the_way": 1, "H_moves_Å": [2.92], "film's_change": {"furthest_move": "O by 1.80 Å", "move_over_0.5_Å": "1 O, 1 Zn and 1 Sn", "bonds_broken": "1 Ga–O and 3 Zn–O", "bonds_made": "1 Sn–O"}, "saddle": {"its_unstable_mode_moves_most": "O", "hydrogen": [{"nearest_O_Å": 2.332, "its_metals": "Zn at 1.58 Å (4 O), Zn at 1.98 Å (4 O)", "Bader_charge_e": -0.36}], "moving_O's_metals": "Zn at 1.91 Å (4 O), Sn at 1.94 Å (5 O), Zn at 2.10 Å (4 O)", "atoms_within_3.5_Å_of_the_moving_O_xyz": "O 0.00 0.00 0.00; Zn 0.97 -1.64 0.16; Sn 0.33 1.81 -0.61; Zn -1.25 -0.76 1.51; H -0.90 -2.05 0.67; Ga -2.39 -0.12 -1.20; O -1.58 1.81 -1.28; O 0.11 2.62 1.18; O 1.80 1.59 -1.92; O -0.03 -0.35 -3.17; O -1.80 0.70 2.56; O -2.06 -1.86 -1.66; O 2.94 -1.27 -0.46; O 0.78 -2.92 -1.44; O 0.08 -1.19 3.23; Zn 3.29 0.62 -0.89; O -3.48 -0.17 0.30", "imaginary_wavenumber_cm⁻¹": 75}, "end": {"hydrogen_is": "H on metal", "hydrogen": [{"nearest_O_Å": 2.316, "its_metals": "Ga at 1.61 Å (3 O), Zn at 1.74 Å (3 O)", "Bader_charge_e": -0.44}]}, "end_over_the_start_eV": {"r²SCAN": 0.88, "HSE06": 0.95, "DD-PBE0": 0.96, "HISS": 0.96, "HSE06, relaxed": 0.93}, "barrier_eV": {"r²SCAN": 1.37, "HSE06": 1.53, "DD-PBE0": 1.57, "HISS": 1.75, "HSE06, relaxed": 1.52}, "barrier's_range_across_methods": {"eV": 0.38, "percent_of_their_mean": 24}, "zero-point_change_eV": -0.02, "rates": {"100 °C": {"prefactor_THz": 12.0, "log10_of_the_rate_per_second": {"r²SCAN": -5.5, "HSE06": -7.6, "DD-PBE0": -8.1, "HISS": -10.5, "HSE06, relaxed": -7.4}, "range_in_decades": 5.1, "H's_rate_over_D's": 0.9}, "250 °C": {"prefactor_THz": 12.0, "log10_of_the_rate_per_second": {"r²SCAN": -0.1, "HSE06": -1.7, "DD-PBE0": -2.0, "HISS": -3.8, "HSE06, relaxed": -1.5}, "range_in_decades": 3.6, "H's_rate_over_D's": 0.9}, "400 °C": {"prefactor_THz": 12.0, "log10_of_the_rate_per_second": {"r²SCAN": 2.8, "HSE06": 1.6, "DD-PBE0": 1.3, "HISS": 0.0, "HSE06, relaxed": 1.7}, "range_in_decades": 2.8, "H's_rate_over_D's": 1.0}}}]}], "note_on_the_runs": "A run of rough relaxations has up to four, with the time of all and the steps of the longest.", "run_times": ["rough r²SCAN relaxations of a search, in our DFT code, 45 runs (165 atoms): 518 to 3,322 s each on 4 vCPUs (AMD EPYC, Intel Xeon).", "rough r²SCAN bands, with their saddles and descents, in our DFT code, 35 runs (165 atoms): 396 to 6,787 s each on 4 vCPUs (AMD EPYC, Intel Xeon).", "r²SCAN saddle search and single point, in our DFT code, 4 runs (165 atoms): 200 to 527 s each on 8 vCPUs (AMD EPYC, Intel Xeon).", "single points in HSE06, DD-PBE0, HISS, with the search for lower states, in our DFT code, 6 runs (165 atoms): 39 to 61 s each on one H100.", "HSE06 saddle search and single point, in our DFT code, 3 runs (165 atoms): 29 to 33 s each on one H100.", "r²SCAN relaxation and single point, in our DFT code, 3 runs (165 atoms): 390 to 670 s each on 8 vCPUs (Intel Xeon).", "HSE06 relaxation and single point, in our DFT code, 3 runs (165 atoms): 21 to 33 s each on one H100.", "the whole cell's rough r²SCAN force constants, by finite differences, in our DFT code, 4 runs (165 atoms): 185 to 205 s each on one H100."]}